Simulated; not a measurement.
{"formula": "ReOBr4", "space_group": "I4/m", "property": "orbital make-up of the electronic states", "method": {"name": "r²SCAN+rVV10, with Löwdin's projections of the states", "program": "our DFT code", "known_error": "In our tests on 61 crystals, our DFT code and VASP agreed within 0.05 eV on a centre and 1 point on a share nine times in ten, but another choice of orbitals often changes a share by 10 to 60% of itself, and typically moves a centre by 0.1 eV, or by 0.3 for an early metal's d and 0.7 for a metal's p."}, "notes": ["Our DFT code projects the states on free atoms' orbitals, made orthogonal by Löwdin's method, and our own script averages over energy, so counts and shares are approximate.", "A shell's centre is the mean energy of the middle 80% of its filled states, over all its element's atoms, and its marks are the means around their 10% and 90% points. Its count includes its share of the bonds, so a formally empty shell has one too.", "What a shell has below the lowest energy that is counted, as in the 2s bands of N, O and F, is left out, so its count can be short.", "Energies are from the Fermi level, and states are counted down to −12 eV. A shell may have gaps between its marks, so its centre is a mean and needn't be a level. Weight in a distant band can pull a mark far out, and the centre too.", "Densities of states are of both spins, and are converged to about 5%, except beside narrow peaks and in dips. Those at the Fermi level are averaged over about 0.1 eV, so beside a steep edge they take in its tail.", "The rest of the states lies in shells that aren't named, such as most elements' outer s, or in no orbital, as between the atoms. Most metals' empty p shells aren't projected on, so their neighbours' counts and shares take in part of that weight.", "These states are calculated without spin–orbit coupling, which would split Br 4p and Re 5d.", "The remaining notes are on the crystal's structure and ground state.", "Without a U, r²SCAN+rVV10 can turn an insulating oxide or halide with moments into a metal.", "The magnetic orders were compared without spin–orbit coupling, which is strong on Re, and can change which is lowest.", "r²SCAN+rVV10 can give a metal moments that are too large, or that the real one lacks, and can choose the wrong order."], "caution": "The crystal's structure or ground state is in some doubt; see the notes after the results.", "structure": {"cell": {"a": 9.104, "c": 3.694}, "sites": [["Re", "2a", 0, 0, 0], ["O", "2b", 0, 0, 0.5], ["Br", "8h", 0.0689, 0.2613, 0]], "relaxed_in": "r²SCAN+rVV10", "starting_structure": "a guess, made by putting other elements into another crystal's structure, and relaxing or resizing it with learned potentials"}, "values": {"filled_shells": {"Re 5d": {"electrons_per_atom": 4.7, "centre_eV": -4.4, "lower_mark_eV": -7.2, "upper_mark_eV": -1.2}, "O 2p": {"electrons_per_atom": 4.7, "centre_eV": -5.76, "lower_mark_eV": -8.6, "upper_mark_eV": -2.4}, "Br 4p": {"electrons_per_atom": 5.2, "centre_eV": -2.31, "lower_mark_eV": -4.8, "upper_mark_eV": -0.9}}, "states_at_the_fermi_level_per_eV_per_atom": 0.35, "mean_states_per_eV_per_atom_in_ranges_from_the_fermi_level": {"−1.5 to 0 eV": 0.85, "−0.3 to 0 eV": 0.44, "0 to 0.3 eV": 0.41, "0 to 1.5 eV": 0.4}, "shares_at_the_fermi_level_percent": {"Br 4p": 60, "Re 5d": 37, "O 2p": 2, "the rest": 1}, "states_at_the_fermi_level_per_eV_per_atom_of_its_element": {"Re 5d": 0.78, "O 2p": 0.033, "Br 4p": 0.32}}, "ground_state": {"method": "r²SCAN+rVV10", "program": "our DFT code", "energy_above_hull_meV_per_atom": 0, "magnetic_order": "ferromagnetic", "kind_of_order_is_decided_in_this_method": false}, "notes_on_the_results": {"notes": ["Within 1.5 eV of the Fermi level the density of states, per eV and atom and averaged over about 0.1 eV, is highest (1.65) at −1.15 eV. It stays above half of that from −1.48 to −0.73 eV. Within 1.5 eV of the Fermi level it is lowest (0.081) at −0.50 eV.", "The remaining notes are on the crystal's structure and ground state.", "The magnetic order is undecided, since the lowest states are too close to rank with confidence.", "The Re ions lie on a symmetry axis and, by a rough count from the net moment, may have their d level partly filled. Uniform strains that split it led to no clearly lower state, but no run started from a Jahn–Teller distortion that alternates from ion to ion. So r²SCAN+rVV10 could have missed a gap that needs such a distortion, or an order of the orbitals or charges."]}, "run_times": {"this_property": ["Our DFT code, r²SCAN+rVV10 single point with density of states (6 atoms, 10×10×10 k-mesh, 19×19×19 k-mesh for the density of states, spin-polarised): 78 s on 16 vCPUs (Intel Xeon)."]}}